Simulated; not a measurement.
{"material": "amorphous Si₇₀Y₂₅Al₅ oxynitride with 26% N", "family": "silicate, aluminate and oxynitride glasses", "design": {"Al": 5, "Mg": 0, "Sr": 0, "La": 0, "Y": 25, "Sc": 0, "Ta": 0, "Ti": 0, "nitrogen": 26}, "nominal_atomic_percent": {"Si": 26.54, "Y": 9.48, "Al": 1.9, "O": 45.94, "N": 16.14}, "method": "One small cell of this glass, which a learned potential quenched from the melt. r²SCAN in the DFT code relaxed the atoms without spin, in a cell whose volume the potential had set, and HSE06 was run on the result. A gap lies between a cell's highest filled and lowest empty levels at Γ, so tail and defect states count. The formation energy is from the elements' crystals and O₂ and N₂ molecules, with no correction. The quench is many orders of magnitude faster than any real melt's, and the glass has no hydrogen or pores, so a deposited film may be denser or lighter. This composition may crystallise, unmix or lose nitrogen when it is really melted.", "check_against_measurements": "None of these values has been checked against measurements.", "atoms_in_the_cell": {"Al": 2, "N": 13, "O": 36, "Si": 21, "Y": 7}, "shows_crystalline_order": false, "formation_energy_ev_per_atom": -2.6, "r2scan_gap_ev": 3.696, "hse06_gap_ev": 4.57, "relaxation": {"converged": true, "steps": 10, "energy_change_ev": -0.128, "largest_force_left_ev_per_angstrom": 0.059}, "structure_from_the_learned_potential": {"cubic_cell_side_angstrom": 10.077, "positions_angstrom": {"Al": [[5.494, 5.033, 9.65], [1.338, 4.731, 4.01]], "N": [[5.298, 6.838, 8.748], [5.65, 6.364, 5.911], [0.776, 1.015, 6.832], [9.111, 3.244, 7.051], [0.529, 0.243, 4.082], [9.678, 9.095, 8.859], [4.229, 4.686, 8.001], [6.619, 3.518, 9.382], [8.262, 1.886, 4.527], [6.485, 2.186, 6.746], [8.192, 6.671, 8.248], [0.792, 3.083, 4.775], [4.642, 7.083, 2.079]], "O": [[0.865, 1.134, 9.662], [0.639, 7.976, 2.215], [6.517, 2.182, 2.136], [4.362, 4.57, 0.987], [0.142, 5.521, 2.734], [2.905, 5.027, 3.251], [4.852, 1.288, 4.585], [3.18, 6.999, 6.781], [7.86, 8.055, 5.199], [1.078, 6.055, 5.217], [8.725, 10.031, 1.209], [5.243, 1.143, 9.089], [2.237, 6.178, 1.06], [5.397, 8.9, 4.771], [2.251, 9.399, 8.221], [5.385, 9.822, 1.748], [5.0, 3.821, 5.064], [6.329, 5.41, 3.348], [1.694, 3.719, 7.227], [6.272, 8.612, 7.236], [9.891, 6.546, 0.135], [0.78, 6.738, 7.841], [3.783, 2.237, 6.824], [2.917, 2.762, 9.282], [9.715, 2.201, 2.401], [7.867, 1.104, 8.945], [6.784, 5.702, 0.874], [3.169, 9.094, 0.666], [7.517, 4.308, 5.177], [7.411, 7.755, 2.622], [3.355, 9.376, 3.209], [0.434, 3.685, 0.029], [2.36, 2.0, 1.463], [7.067, 8.751, 9.643], [2.951, 9.919, 5.628], [0.937, 8.41, 5.842]], "Si": [[6.358, 7.958, 5.723], [6.067, 5.034, 4.932], [6.544, 2.04, 8.529], [0.719, 6.508, 1.497], [3.186, 3.419, 7.796], [9.913, 1.841, 3.994], [4.127, 9.897, 4.551], [6.355, 6.623, 2.159], [1.576, 6.998, 6.467], [1.561, 2.56, 0.135], [8.33, 9.82, 9.725], [5.045, 2.373, 5.826], [3.55, 5.679, 1.909], [0.875, 0.123, 8.337], [9.646, 7.359, 8.754], [4.171, 8.752, 1.891], [6.821, 7.587, 8.499], [7.914, 2.82, 5.931], [0.563, 2.776, 6.489], [1.311, 10.032, 5.567], [4.538, 6.169, 7.32]], "Y": [[7.941, 3.552, 2.659], [8.746, 4.442, 8.979], [7.206, 0.141, 2.844], [4.686, 2.211, 0.941], [4.24, 9.223, 8.825], [1.034, 0.099, 1.791], [9.596, 7.604, 4.092]]}}, "structure_relaxed_by_dft": {"cubic_cell_side_angstrom": 10.077, "positions_angstrom": {"Al": [[5.52, 5.05, 9.665], [1.358, 4.718, 4.017]], "N": [[5.293, 6.848, 8.753], [5.664, 6.334, 5.935], [0.794, 1.015, 6.829], [9.098, 3.214, 7.053], [0.574, 0.241, 4.086], [9.675, 9.098, 8.844], [4.248, 4.669, 7.995], [6.636, 3.529, 9.366], [8.287, 1.866, 4.527], [6.461, 2.226, 6.742], [8.189, 6.661, 8.262], [0.779, 3.081, 4.777], [4.629, 7.097, 2.059]], "O": [[0.85, 1.152, 9.649], [0.607, 7.99, 2.211], [6.491, 2.172, 2.161], [4.354, 4.585, 0.982], [0.163, 5.539, 2.762], [2.915, 5.034, 3.246], [4.849, 1.267, 4.604], [3.186, 6.98, 6.782], [7.865, 7.951, 5.184], [1.092, 6.05, 5.238], [8.713, 10.05, 1.156], [5.24, 1.155, 9.084], [2.228, 6.201, 1.061], [5.415, 8.873, 4.774], [2.257, 9.404, 8.252], [5.355, 9.836, 1.697], [5.003, 3.82, 5.018], [6.367, 5.463, 3.354], [1.665, 3.738, 7.255], [6.293, 8.602, 7.216], [9.877, 6.549, 0.149], [0.784, 6.741, 7.858], [3.742, 2.273, 6.782], [2.925, 2.755, 9.269], [9.732, 2.158, 2.408], [7.856, 1.116, 8.906], [6.769, 5.763, 0.852], [3.102, 9.085, 0.717], [7.513, 4.261, 5.129], [7.351, 7.842, 2.575], [3.376, 9.382, 3.238], [0.462, 3.701, 0.041], [2.354, 1.993, 1.451], [7.048, 8.772, 9.618], [2.977, 9.898, 5.668], [0.953, 8.408, 5.87]], "Si": [[6.371, 7.922, 5.726], [6.075, 5.036, 4.914], [6.533, 2.05, 8.516], [0.712, 6.523, 1.5], [3.17, 3.433, 7.794], [9.933, 1.824, 3.993], [4.144, 9.874, 4.586], [6.348, 6.661, 2.14], [1.59, 6.99, 6.491], [1.57, 2.565, 0.125], [8.311, 9.835, 9.676], [5.026, 2.388, 5.815], [3.54, 5.692, 1.898], [0.879, 0.131, 8.343], [9.639, 7.359, 8.764], [4.152, 8.764, 1.908], [6.822, 7.589, 8.494], [7.904, 2.788, 5.933], [0.563, 2.782, 6.493], [1.338, 10.022, 5.581], [4.544, 6.153, 7.326]], "Y": [[7.93, 3.511, 2.776], [8.764, 4.416, 8.963], [7.206, 0.122, 2.785], [4.69, 2.229, 0.941], [4.231, 9.207, 8.883], [1.021, 0.096, 1.765], [9.646, 7.582, 4.13]]}}, "run_times": ["a learned potential's quench at 7 K/ps in LAMMPS, 4 melts to a run, 4 runs (398 to 401 atoms): 5,763 to 5,830 s each on 4 vCPUs (AMD EPYC).", "a learned potential's quench of 6 small cells in LAMMPS (79 atoms): 342 s on 4 vCPUs (AMD EPYC).", "r²SCAN relaxation, 6 runs (79 to 82 atoms): 29 to 80 s each on 16 vCPUs (AMD EPYC, Intel Xeon).", "r²SCAN single point, 6 runs (79 to 82 atoms): 6 to 14 s each on 16 vCPUs (AMD EPYC, Intel Xeon).", "HSE06 single point, 6 runs (79 to 82 atoms): 12 to 39 s each on 16 vCPUs (AMD EPYC, Intel Xeon)."]}